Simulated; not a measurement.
{"property": "how strain changes a point defect's energies", "host": "wurtzite GaN", "formula": "GaN", "defect": "F on a site of N paired with a vacancy of Ga", "symbol": "F_N–v_Ga", "method": "Plane-wave PAW DFT, in a supercell of 300 sites with one k-point at Γ, Gaussian smearing of 0.01 eV and no symmetry, at 0 K and without vibrations, dispersion or spin–orbit coupling. Each charge starts from its own lowest site, structure and spin, which a search of many sites, rebonded shapes and random moves had found in r²SCAN and HSE06, without strain and with an older build. HSE06 relaxed the atoms to 0.005 eV/Å without strain, and to 0.01 at each strain of the series. DD-r²SCAN and r²SCAN each moved the atoms again, without strain. Each method has its own lattice and elastic constants, and its cutoff's middle is 510 eV in HSE06, 570 eV in DD-r²SCAN and 570 eV in r²SCAN. DD-r²SCAN is a dielectric-dependent global hybrid on r²SCAN, whose 18.4% of exact exchange is the inverse of r²SCAN's optical permittivity. G₀W₀ gives only the slope of the host's gap, on r²SCAN's orbitals and lattice and among 6×6×2 k-points, and warned that its gap or screening isn't converged. Each relaxed cell was searched for lower electronic states, with an open shell's net spin held. A strained one starts from the unstrained structure and magnetic order, so another form may come lower under strain. Dipoles come from the stress less the perfect supercell's, averaged over the defect's own symmetry. Charged formation energies have Kumagai and Oba's correction, with r²SCAN's static permittivity and its slope in the strain. Their dipoles take the band edge's own slope, in place of the program's estimated offset.", "known_error": "Against measurements, and as a share of their mean size, HSE06 missed the volumes of 12 dopants in Si, Ge, GaAs and diamond by 20% on average, the pressure shifts of 16 levels in Si, Ge, GaAs and InP by 19%, and the traceless dipoles of 6 defects in Si and diamond by 26%, with every clear sign right. Most of those levels' shifts are largely the band's own. No other host was checked, and so no oxide or nitride.", "definitions": "Strain and stress are positive in tension. The conventional cell's a lies along x and its b in the plane of x and y, and tensors are listed as xx, yy, zz, yz, xz and xy. The elastic dipole is minus the formation energy's slope in the strain, with the atoms' chemical potentials fixed. The relaxation volume is that energy's slope in the pressure, where 1 Å³ is 6.24 meV/GPa. It's the crystal's change of volume at a fixed number of sites. An atom's listed neighbours are only its nearest, and may leave out bonds that are over about a tenth longer. So these volumes and the series leave out the new site that a vacancy's atom may take elsewhere, which its formation volume and enthalpy would include. A charged defect's values depend on where its electrons go, and have the Fermi level tied to the valence band's top unless they name the conduction band. Where a strain splits either edge, dipoles and slopes take its mean, while the series takes the highest valence state and the lowest conduction one. Under biaxial strain the crystal is a film on the named plane with a free face, and under uniaxial stress a bar along the named direction with free sides, both by linear elasticity. Slopes are for the printed orientation under each equivalent plane or direction. The series takes at each sign the one that lowers the energy most, as if the defect could turn. Each charge is oriented and turned by itself, so the difference of two charges' printed slopes needn't be a level's. The values hold only for the printed form and its copies under the host's symmetry. Any form on an unlike site or along an unlike bond (basal instead of along c, or the reverse) wasn't strained, though it can lie close in energy and have slopes of the other sign.", "notes": ["At the charge +1: Another spin lay close in the search, so the spin is uncertain.", "By the search it can also take the charge +2, at which it wasn't strained."], "host_crystal": {"space_group": "P6_3mc", "a_b_c_Å": {"HSE06": [3.185, 3.185, 5.178], "DD-r²SCAN": [3.171, 3.171, 5.157], "r²SCAN": [3.184, 3.184, 5.184]}, "volume_per_atom_Å3": {"HSE06": 11.37, "DD-r²SCAN": 11.23, "r²SCAN": 11.38}, "bulk_modulus_GPa": {"HSE06": 199, "DD-r²SCAN": 209, "r²SCAN": 196}, "elastic_constants_in_HSE06_GPa": {"C11": 368, "C12": 134, "C13": 96, "C33": 402, "C44": 101, "C66": 117}, "band_gap_eV": {"HSE06": 3.22, "DD-r²SCAN": 3.81, "r²SCAN": 2.37}, "gap_under_pressure_meV_per_GPa": {"HSE06": 38.6, "DD-r²SCAN": 37.6, "r²SCAN": 35.7, "G₀W₀": 46.2}, "dipole_to_add_per_unit_charge_for_the_conduction_band_in_HSE06_eV": [5.9, 5.9, 11.2, 0.0, 0.0, 0.0]}, "states": [{"charge": 1, "net_spin_μB": 2, "structure_in_HSE06": {"point_group_within_0.04_Å": "m", "in_words": "One F has 3 Ga at 2.08 to 2.10 Å, and lies 0.26 Å from a site of N, which in the perfect crystal has 4 neighbours at a mean 1.95 Å. A site of Ga, which in the perfect crystal has 4 neighbours at a mean 1.95 Å, is empty, with 1 N at 2.01 Å, 2 N at 2.19 Å and 1 F at 2.20 Å from its middle. The largest moments, in μB, are 0.73 on N, 0.73 on N and 0.13 on N.", "nearest_atoms_Å": ["F -0.90 -0.52 -0.37", "N 0.91 0.53 2.37", "Ga -2.45 0.61 0.43", "Ga -0.70 -2.43 0.43", "Ga -0.70 -0.41 -2.46", "N 2.70 -0.51 -0.35", "N 0.91 2.60 -0.35"]}, "Bader_charges_and_volumes_in_HSE06": "F -0.82 e and 13.9 Å³; the perfect host's Ga +1.69 e and 9.1 Å³; the perfect host's N -1.69 e and 13.7 Å³", "elastic_dipole_eV": {"HSE06": [9.2, 8.0, 4.6, 0.4, 0.6, 1.1], "DD-r²SCAN": [9.1, 7.7, 4.3, 0.4, 0.7, 1.2], "r²SCAN": [8.5, 6.6, 2.6, 0.5, 0.8, 1.6]}, "relaxation_volume_Å3": {"HSE06": 5.9, "DD-r²SCAN": 5.4, "r²SCAN": 4.8}, "relaxation_volume_with_the_Fermi_level_at_the_conduction_band_Å3": {"HSE06": 12.0, "DD-r²SCAN": 11.4, "r²SCAN": 10.5}, "slopes_of_the_formation_energy": {"meV_per_%_of_biaxial_strain": {"(0 0 1)": {"HSE06": -150, "DD-r²SCAN": -147, "r²SCAN": -139}}, "meV_per_%_of_strain_under_uniaxial_stress": {"[1 0 0], [1 1 0]": {"HSE06": -59, "DD-r²SCAN": -58, "r²SCAN": -59}, "[0 1 0]": {"HSE06": -35, "DD-r²SCAN": -32, "r²SCAN": -22}}}}, {"charge": 0, "net_spin_μB": 1, "structure_in_HSE06": {"point_group_within_0.04_Å": "1", "in_words": "One F has 3 Ga at 2.06 to 2.11 Å, and lies 0.27 Å from a site of N, which in the perfect crystal has 4 neighbours at a mean 1.95 Å. A site of Ga, which in the perfect crystal has 4 neighbours at a mean 1.95 Å, is empty, with 3 N at 2.07 to 2.21 Å and 1 F at 2.22 Å from its middle. The largest moments, in μB, are 0.74 on N.", "nearest_atoms_Å": ["F 0.91 -0.53 -0.37", "Ga 0.69 -2.42 0.44", "N -0.91 0.51 2.43", "N -0.91 2.48 -0.32", "Ga 2.43 0.63 0.43", "Ga 0.68 -0.38 -2.46", "N -2.71 -0.51 -0.36"]}, "Bader_charges_and_volumes_in_HSE06": "F -0.82 e and 13.7 Å³", "elastic_dipole_eV": {"HSE06": [6.5, 5.7, 6.0, -0.6, -0.3, -1.2], "DD-r²SCAN": [6.2, 5.2, 5.6, -0.6, -0.4, -1.3], "r²SCAN": [5.5, 4.2, 5.1, -0.7, -0.4, -1.6]}, "relaxation_volume_Å3": {"HSE06": 4.9, "DD-r²SCAN": 4.4, "r²SCAN": 4.0}, "slopes_of_the_formation_energy": {"meV_per_%_of_biaxial_strain": {"(0 0 1)": {"HSE06": -94, "DD-r²SCAN": -87, "r²SCAN": -73}}, "meV_per_%_of_strain_under_uniaxial_stress": {"[1 0 0]": {"HSE06": -37, "DD-r²SCAN": -36, "r²SCAN": -33}, "[1 1 0]": {"HSE06": -15, "DD-r²SCAN": -11, "r²SCAN": -3}, "[0 1 0]": {"HSE06": -43, "DD-r²SCAN": -41, "r²SCAN": -38}}}}, {"charge": -1, "net_spin_μB": 0, "structure_in_HSE06": {"point_group_within_0.1_Å": "m", "in_words": "One F has 3 Ga at 2.06 to 2.11 Å, and lies 0.28 Å from a site of N, which in the perfect crystal has 4 neighbours at a mean 1.95 Å. A site of Ga, which in the perfect crystal has 4 neighbours at a mean 1.95 Å, is empty, with 3 N at 2.11 to 2.12 Å and 1 F at 2.23 Å from its middle.", "nearest_atoms_Å": ["F 0.91 -0.53 -0.36", "Ga 0.67 -2.41 0.43", "Ga 2.42 0.63 0.43", "Ga 0.65 -0.38 -2.45", "N -2.63 -0.48 -0.33", "N -0.90 2.52 -0.33", "N -0.90 0.52 2.49"]}, "Bader_charges_and_volumes_in_HSE06": "F -0.81 e and 13.5 Å³", "elastic_dipole_eV": {"HSE06": [5.6, 5.7, 6.9, -0.1, 0.2, 0.1], "DD-r²SCAN": [5.1, 5.1, 6.4, -0.1, 0.2, 0.0], "r²SCAN": [4.4, 4.4, 6.1, -0.1, 0.3, 0.1]}, "relaxation_volume_Å3": {"HSE06": 4.9, "DD-r²SCAN": 4.3, "r²SCAN": 4.1}, "relaxation_volume_with_the_Fermi_level_at_the_conduction_band_Å3": {"HSE06": -1.3, "DD-r²SCAN": -1.8, "r²SCAN": -1.7}, "slopes_of_the_formation_energy": {"meV_per_%_of_biaxial_strain": {"(0 0 1)": {"HSE06": -80, "DD-r²SCAN": -71, "r²SCAN": -60}}, "meV_per_%_of_strain_under_uniaxial_stress": {"[1 0 0], [0 1 0]": {"HSE06": -27, "DD-r²SCAN": -24, "r²SCAN": -20}, "[1 1 0]": {"HSE06": -28, "DD-r²SCAN": -24, "r²SCAN": -21}}}}], "levels": [{"transition": "(+1/0)", "above_the_valence_band_eV": {"HSE06": 1.12, "DD-r²SCAN": 1.4, "r²SCAN": 0.68}, "growth_of_its_distance_from_the_valence_band_meV_per_GPa": {"HSE06": -6, "DD-r²SCAN": -6, "r²SCAN": -5}, "growth_of_its_distance_from_the_conduction_band_meV_per_GPa": {"HSE06": 44, "DD-r²SCAN": 44, "r²SCAN": 41}}, {"transition": "(0/-1)", "above_the_valence_band_eV": {"HSE06": 1.56, "DD-r²SCAN": 1.85, "r²SCAN": 1.1}, "growth_of_its_distance_from_the_valence_band_meV_per_GPa": {"HSE06": 0, "DD-r²SCAN": -1, "r²SCAN": 0}, "growth_of_its_distance_from_the_conduction_band_meV_per_GPa": {"HSE06": 39, "DD-r²SCAN": 38, "r²SCAN": 35}}], "agreement_of_the_methods": "Each of the defect's volumes and slopes has 3 methods. Of the 18 that aren't close to zero, they agree on every sign, and their range is a median 18% of the largest size. They agree on the order of the charges' volumes.", "series_in_HSE06": {"hydrostatic_pressure": {"volume_change_%": [-1.5, 0.0, 1.5], "pressure_GPa": [3.09, 0.0, -2.88], "band_gap_eV": [3.341, 3.225, 3.11], "charge_+1": {"change_in_formation_energy_meV": [100, 0, -116], "the_same_at_the_conduction_band_meV": [217, 0, -231], "mean_distance_from_F_to_its_3_nearest_Ga_Å": [2.077, 2.09, 2.103], "mean_distance_from_an_empty_site_of_Ga_to_its_neighbours_Å": [2.115, 2.15, 2.184]}, "charge_0": {"change_in_formation_energy_meV": [83, 0, -100], "mean_distance_from_F_to_its_3_nearest_Ga_Å": [2.068, 2.082, 2.095], "mean_distance_from_an_empty_site_of_Ga_to_its_neighbours_Å": [2.106, 2.14, 2.174]}, "charge_-1": {"change_in_formation_energy_meV": [82, 0, -99], "mean_distance_from_F_to_its_3_nearest_Ga_Å": [2.062, 2.075, 2.089], "mean_distance_from_an_empty_site_of_Ga_to_its_neighbours_Å": [2.109, 2.144, 2.177]}, "(+1/0)_above_the_valence_band_eV": [1.103, 1.12, 1.137], "(0/-1)_above_the_valence_band_eV": [1.56, 1.561, 1.562]}, "biaxial_strain_on_(0 0 1)": {"strain_%": [-2.0, -1.0, 0.0, 1.0, 2.0], "stress_GPa": [-9.77, -4.71, 0.0, 4.37, 8.4], "volume_change_per_unit_strain": 1.52, "band_gap_eV": [3.321, 3.282, 3.225, 3.094, 2.944], "rise_of_the_valence_top_beyond_its_mean_slope_meV": [15, 4, 0, 62, 137], "charge_+1": {"change_in_formation_energy_meV": [242, 136, 0, -105, -226], "the_same_at_the_conduction_band_meV": [338, 193, 0, -236, -507], "mean_distance_from_F_to_its_3_nearest_Ga_Å": [2.071, 2.08, 2.09, 2.099, 2.11], "mean_distance_from_an_empty_site_of_Ga_to_its_neighbours_Å": [2.077, 2.114, 2.15, 2.185, 2.22]}, "charge_0": {"change_in_formation_energy_meV": [103, 74, 0, -113, -260], "mean_distance_from_F_to_its_3_nearest_Ga_Å": [2.061, 2.071, 2.082, 2.092, 2.104], "mean_distance_from_an_empty_site_of_Ga_to_its_neighbours_Å": [2.064, 2.103, 2.14, 2.178, 2.215]}, "charge_-1": {"change_in_formation_energy_meV": [65, 56, 0, -160, -367], "mean_distance_from_F_to_its_3_nearest_Ga_Å": [2.053, 2.064, 2.075, 2.087, 2.099], "mean_distance_from_an_empty_site_of_Ga_to_its_neighbours_Å": [2.067, 2.105, 2.144, 2.182, 2.221]}, "(+1/0)_above_the_valence_band_eV": [0.982, 1.058, 1.12, 1.113, 1.087], "(0/-1)_above_the_valence_band_eV": [1.523, 1.544, 1.561, 1.514, 1.454]}, "uniaxial_stress_along_[1 0 0]_unless_another_is_named": {"strain_%": [-1.0, 0.0, 1.0], "stress_GPa": [-3.15, 0.0, 3.02], "volume_change_per_unit_strain": 0.52, "band_gap_eV": [3.206, 3.225, 3.166], "rise_of_the_valence_top_beyond_its_mean_slope_meV": [39, 0, 36], "charge_+1": {"direction": ["[0 1 0]", null, "[1 0 0]"], "change_in_formation_energy_meV": [65, 0, -29], "the_same_at_the_conduction_band_meV": [46, 0, -88], "mean_distance_from_F_to_its_3_nearest_Ga_Å": [2.082, 2.09, 2.091], "mean_distance_from_an_empty_site_of_Ga_to_its_neighbours_Å": [2.137, 2.15, 2.161]}, "charge_0": {"direction": ["[1 1 0]", null, "[0 1 0]"], "change_in_formation_energy_meV": [6, 0, -49], "mean_distance_from_F_to_its_3_nearest_Ga_Å": [2.075, 2.082, 2.084], "mean_distance_from_an_empty_site_of_Ga_to_its_neighbours_Å": [2.128, 2.14, 2.152]}, "charge_-1": {"direction": ["[1 0 0]", null, "[1 1 0]"], "change_in_formation_energy_meV": [-18, 0, -71], "mean_distance_from_F_to_its_3_nearest_Ga_Å": [2.073, 2.075, 2.083], "mean_distance_from_an_empty_site_of_Ga_to_its_neighbours_Å": [2.129, 2.144, 2.154]}, "(+1/0)_above_the_valence_band_eV": [1.061, 1.12, 1.101], "(0/-1)_above_the_valence_band_eV": [1.537, 1.561, 1.539]}}, "run_times": ["HSE06 relaxation and search for lower states of the perfect supercell, in the DFT code (300 atoms): 44 s on one H100.", "HSE06 relaxation and search for lower states, in the DFT code, 3 runs (299 atoms): 49 to 55 s each on one H100.", "HSE06 relaxations and searches for lower states under strain of the perfect supercell, in the DFT code, 5 runs (300 atoms): 83 to 145 s each on one H200.", "HSE06 relaxations and searches for lower states under strain, in the DFT code, 3 runs (299 atoms): 332 to 341 s each on one H100.", "DD-r²SCAN relaxation and search for lower states of the perfect supercell, in the DFT code (300 atoms): 58 s on one H200.", "DD-r²SCAN relaxation and search for lower states, in the DFT code, 3 runs (299 atoms): 65 to 76 s each on one H100.", "r²SCAN relaxation and search for lower states of the perfect supercell, in the DFT code (300 atoms): 103 s on 32 vCPUs (AMD EPYC).", "r²SCAN relaxation and search for lower states, in the DFT code, 3 runs (299 atoms): 203 to 888 s each on 32 vCPUs (Intel Xeon)."]}